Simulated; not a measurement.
{"formula": "SbP3O9", "space_group": "C222_1", "property": "Pockels effect", "method": {"name": "r²SCAN perturbation theory for χ⁽²⁾, the Raman tensors, the Born charges and the vibrations at Γ, in a clamped cell at 0 K and at low optical frequency", "program": "The DFT code, with our own scripts for combining those by Veithen, Gonze and Ghosez's formula", "known_error": "The error of these figures isn't known, since our tests against measurement counted no such run."}, "notes": ["The values leave out spin–orbit coupling.", "The remaining notes are on the crystal's structure and ground state.", "The gap in r²SCAN is typically 20 to 30% too narrow, by our tests.", "With spin–orbit coupling a gap in r²SCAN is usually too narrow, so it needn't be nearer the real one than the gap without."], "values": {"largest_r_pm_per_V": null, "largest_n3r_pm_per_V": null, "largest_n3r_over_the_permittivity_along_the_field_pm_per_V": null}, "structure": {"cell": {"a": 8.684, "b": 11.261, "c": 7.062}, "sites": [["Sb", "4a", 0.1589, 0, 0], ["P", "4a", 0.7316, 0, 0], ["P", "8c", 0.0174, 0.325, 0.4577], ["O", "4b", 0, 0.3778, 0.25], ["O", "8c", 0.0056, 0.1964, 0.0303], ["O", "8c", 0.119, 0.3942, 0.94], ["O", "8c", 0.1674, 0.3747, 0.5334], ["O", "8c", 0.1819, 0.0279, 0.6777]], "relaxed_in": "r²SCAN", "starting_structure": "a guess, made by putting other elements into another crystal's structure, and relaxing or resizing it with learned potentials"}, "ground_state": {"method": "r²SCAN", "program": "dft", "energy_above_hull_meV_per_atom": 9, "magnetic_order": "none"}, "notes_on_the_results": {"notes": ["This run failed a check, so its figures are only in these notes, as calculated, and aren't given as values. The clamped permittivity, which follows the same vibrations, rests on a polar vibration so soft, at 44 cm⁻¹, that a small error in the forces would change it by more than a fifth. That vibration's kinetic energy is 49% Sb, 39% O and 12% P.", "The electrons' response keeps r²SCAN's own gap, which is about 5.4 eV on its k-mesh, though a mesh can miss the band edges. The cell is clamped, as above its acoustic resonances, so the part that a piezoelectric strain adds is left out.", "r in pm/V, with its electrons' and its ions' parts in brackets, and x, y and z along a, b and c: r₄₁ = +0.67 (+0.18, +0.49), r₆₃ = +0.35 (+0.18, +0.17), r₅₂ = +0.29 (+0.18, +0.11), and symmetry gives the rest.", "The largest coefficient for any polarisation of the light and direction of the field is 0.67 pm/V, for light polarised at θ = 45° from z and φ = 90° from x, and a field along a. The clamped permittivity along that field is 7.90.", "Of that coefficient, taken as positive, the electrons give +0.18 pm/V and the ions +0.49. The ions' largest parts come from the vibrations at 145 cm⁻¹ (+0.20 pm/V, with its kinetic energy 65% on O and 28% on Sb), 458 cm⁻¹ (+0.13 pm/V, with 69% on O and 31% on P) and 258 cm⁻¹ (+0.11 pm/V, with 95% on O).", "The electrons' refractive index n at low frequency is 1.714 for light polarised along a, 1.738 along b and 1.741 along c. A field E changes the refractive index n by −n³rE/2.", "The product n³r reaches 3.51 pm/V, for about the same light and field as r.", "The ratio of n³r to the clamped permittivity along the field reaches 0.44 pm/V, for about the same light and field as r.", "The remaining notes are on the crystal's structure and ground state.", "An estimate puts this formula's other structure higher. It rests on a stored DFT result in the DFT code's r²SCAN+rVV10, shifted by a fit to the scale of the DFT code's r²SCAN. Only the shift depends on a structure that a learned potential relaxed."]}, "run_times": {"this_property": ["r²SCAN DFPT Raman tensors and χ⁽²⁾ with their ground state (26 atoms, 3×3×3 k-mesh, further k-points of its own for the field's response): 1.7 min on 16 vCPUs (Intel Xeon).", "r²SCAN DFPT Γ-point phonons, permittivity and Born charges with their ground state (26 atoms, 32 k-points, further k-points of its own for the field's response): 86 s on 16 vCPUs (Intel Xeon).", "Together these used 50 vCPU-minutes."]}}